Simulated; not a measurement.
{"reaction": "Al(CH3CH(CH3)O)(CH3)2 + OH → Al(CH3C(CH3)O)(CH3)2 + H2O", "what": "Abstraction in the gas: OH takes H from C.", "abbreviations": {"CH3CH(CH3)O": "isopropoxide"}, "about": "One reaction of two uncharged molecules in the gas. The first is a precursor for atomic layer or chemical vapour deposition, a fragment of one or the product of its earlier exchanges, and the other a co-reactant, etchant, by-product or radical that it may meet. Such reactions run where doses overlap, and are only analogues of those on a surface. The reaction was listed by rule, so the same pair may react faster in another way, and its molecules may never have been made. Each is taken as a monomer, though some, such as BH3 and many of Al's, dimerise. Formulas show which atoms are joined, and no multiple bonds.", "method": {"program": "PySCF 2.15.1, in Gaussian basis sets with density fitting. Elements beyond Kr have scalar-relativistic core potentials, and lighter ones no relativity.", "search": "The learned potential OrbMol-v2 searched each molecule's shapes, conformers and spins. It sought the path from random guesses with the bonds half made, and by drawing the free molecules together, and followed each saddle down on both sides. Isomers of one complex are taken to interconvert freely.", "structures": "The lowest few forms of each molecule and the lowest path's saddles were relaxed in ωB97X-D3(BJ), in def2-TZVP with def2-SVP on C and H. So were that path's intermediates, and the reactants' complex and the deepest one where the potential binds them by over 34 kJ/mol, in one whole spin. That functional also gave the harmonic vibrations (by finite differences), the dipoles, the Mayer bond orders and the Hirshfeld charges, whose free atoms are spherical, spin-restricted Hartree–Fock ones.", "energies": "Single points on those structures in def2-TZVPD, with no counterpoise correction. ωB97M-V is the main method, and each molecule has the spin that is lowest in it. Open shells are unrestricted, and so is a singlet saddle, pair's complex or molecule with a partly filled d shell, where ωB97X-D3(BJ) finds that lower. Those states were tested for stability only in that functional, from which the others start. The d⁰ molecules of Cr, Ru and Os were tested too, unless a doubt says otherwise, but are taken as open shells only where all four functionals prefer that by 8 kJ/mol or more, since exact exchange favours it. Other singlet molecules are restricted and untested. r²SCAN has no exact exchange, and usually puts barriers too low. Spin–orbit coupling is left out, but for the levels of free O, OH and halogen atoms, which are from separate first-order PBE0 runs in our DFT code.", "CCSD(T)": "On restricted Hartree–Fock orbitals with a frozen core, in def2-TZVPP, plus MP2's change on going to def2-QZVPP. It isn't extrapolated to a complete basis. Transition metals' outer s and p shells, and the d shells of Ga to Br and In to I, are correlated in these valence bases with no counterpoise correction, which overbinds their saddles and complexes (by up to 26 kJ/mol, or 39%, in a few tests in MP2).", "thermal_terms": "Ideal gases at 1 bar, of rigid rotors with unscaled harmonic vibrations, each in one conformer. The entropy of modes under about 100 cm⁻¹ is damped by Grimme's formula. All the methods share these terms.", "rates": "Transition-state theory from the free reactants over each saddle, with Eckart's tunnelling. That is in series with their meeting, as hard spheres 5 Å across, and with the products' parting, by detailed balance with such a meeting (or for a single product, with its falling apart at kT/h). They're forward rates, in the limit of high pressure, with any complex in a steady state. An error of 10 kJ/mol changes one eightfold at 300 °C. The shared entropies' error can be tenfold too, and isn't in the spread."}, "known_errors": ["Against measurements on small molecules, ωB97M-V missed three of our five marks. Its reaction enthalpies are off by 7 kJ/mol on average (8%) in 27 cases with no transition metal, which passed, and by 20 (24%) in 14 with one, which missed. Its 16 rates of abstraction are off threefold on average, which passed. Its 12 other rates are off twentyfold, and their changes between like cases by 106%, which missed. The worst are its only two of transition metals: Ti(NMe2)4 with NH3 is ten million times too slow, for no known reason, and Fe(CO)4 with H2, which changes spin, 20,000 times too fast. Its 20 activation energies are off by 7 kJ/mol (42%), which missed. In that order CCSD(T), which lacks that Ti case, is off by 6%, 16%, elevenfold, eightfold and 21%. Four more cases have no calculated rate. Nearly all the rates are of silanes and germanes, and none is of Mo, W, Ru, Rh or Ir, nor of an exchange between centres, a silylation, an addition to an oxo or a transfer of O.", "In 47 random cases with a rate, most of them small, a separate search from other random starts gave one over ten times higher in 1 (2%), by 300,000 times, and over ten times lower in 2.", "DFT refines only the potential's lowest saddle for a stage, unless that fails. "], "molecules": {"Al(CH3CH(CH3)O)(CH3)2": {"spin": "singlet", "reacting_bonds": ["C–H 1.11 Å, order 0.92"], "charges_e": ["Al +0.61", "C +0.03"], "dipole_D": 0.99, "symmetry_number": 1}, "OH": {"spin": "doublet", "dipole_D": 1.75, "symmetry_number": 1}, "Al(CH3C(CH3)O)(CH3)2": {"spin": "doublet", "charges_e": ["Al +0.62"], "dipole_D": 0.88, "symmetry_number": 1}, "H2O": {"spin": "singlet", "reacting_bonds": ["O–H 0.96 Å, order 1.00"], "dipole_D": 2.05, "symmetry_number": 2}}, "reaction_enthalpy_at_298_K_kJ_mol": {"ωB97M-V": -104.0, "PW6B95-D3(BJ)": -110.6, "PBE0-D3(BJ)": -111.2, "r²SCAN-D4": -115.5, "CCSD(T)": -104.1, "range": "11.5 kJ/mol, 11% of their mean size", "signs": "agree"}, "of_which_zero_point_kJ_mol": -3.2, "reaction_entropy_at_298_K_J_mol_K": 11.2, "ωB97M-V_reaction_free_energy_at_1_bar_kJ_mol": {"100 °C": -108.3, "200 °C": -109.6, "300 °C": -110.9, "400 °C": -112.3}, "paths": [{"whole_spin": "doublet", "tries": 88, "path": "The lowest found. A lower one may exist.", "stages": [{"no_barrier": "On the potential the free reactants can fall together into the products' complex with no barrier. ωB97X-D3(BJ) single points at 19 places on that approach, from +3 to -188 kJ/mol over those molecules in their lowest spins, show none over 4 kJ/mol, though one between two of them wouldn't show, and that functional and basis tend to bind more than ωB97M-V does."}], "lowest_complexes_found": [{"what": "the reactants' complex", "enthalpy_over_the_free_reactants_at_298_K_kJ_mol": {"ωB97M-V": -211.9, "PW6B95-D3(BJ)": -217.3, "PBE0-D3(BJ)": -212.1, "r²SCAN-D4": -231.4, "range": "19.5 kJ/mol, 9% of their mean size", "signs": "agree"}, "entropy_at_298_K_J_mol_K": -139.5, "parting": ["C–H 1.11 Å, order 0.93"], "forming": ["O–H 3.27 Å, order 0.00"], "other_bonds_between_the_two": ["Al–O 1.72 Å, order 1.17"], "charge_on_the_first_reactants_atoms_e": 0.26, "spin_on_them": 0.98}]}], "rates": {"no_saddle": "The methods enter only by the reaction's free energy, so their agreement says nothing of the rate's error.", "°C": [100, 200, 300, 400], "log10_rate_constant_cm3_per_molecule_and_s": {"hard spheres": [-9.2, -9.2, -9.1, -9.1]}, "ωB97M-V_log10_chance_per_collision": [0.0, 0.0, 0.0, 0.0], "ωB97M-V_limited_at_300_°C_by": "the reactants' meeting, so this is only a ceiling, and the need to line up can make the real rate far lower"}, "run_times": ["search over shapes, conformers and spins, with the learned potential OrbMol-v2, 4 runs (2 to 20 atoms): 9 to 100 s each on 4 vCPUs (AMD EPYC, Intel Xeon).", "ωB97X-D3(BJ) relaxations and vibrations, and single points in four functionals, in PySCF, 2 runs (19 to 20 atoms): 726 to 1,784 s each on 8 vCPUs (AMD EPYC).", "ωB97X-D3(BJ) relaxations and vibrations, and single points in four functionals, in PySCF, 2 runs (2 to 3 atoms): 7 to 18 s each on 4 vCPUs (AMD EPYC).", "search for a reaction's path, with the learned potential OrbMol-v2 (22 atoms): 576 s on 16 vCPUs (Intel Xeon).", "ωB97X-D3(BJ) single points along a path, in PySCF (22 atoms): 1,081 s on 8 vCPUs (Intel Xeon).", "ωB97X-D3(BJ) relaxation of a complex, its vibrations, and single points in four functionals, in PySCF (22 atoms): 2,335 s on 8 vCPUs (AMD EPYC).", "CCSD(T) in a triple-zeta basis, and MP2 in that and a quadruple-zeta one, in PySCF (20 atoms): 2,099 s on 16 vCPUs (Intel Xeon).", "CCSD(T) in a triple-zeta basis, and MP2 in that and a quadruple-zeta one, in PySCF, 2 runs (2 to 3 atoms): 5 s each on 4 vCPUs (AMD EPYC).", "CCSD(T) in a triple-zeta basis, and MP2 in that and a quadruple-zeta one, in PySCF (19 atoms): 8,367 s on 32 vCPUs (AMD EPYC)."]}